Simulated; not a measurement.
{"property": "nucleation of a metal on a surface: a small cluster, flat against heaped", "metal": "Re", "atoms": 4, "substrate": "monolayer MoTe₂", "series": ["Re clusters on monolayer MoTe₂, by the number of atoms", "Clusters of 4 atoms on monolayer MoTe₂, by the metal", "Clusters of 4 Re atoms, by the substrate"], "slab": "It's one free-standing layer. Its cell has 48 atoms.", "method": "Plane-wave PAW DFT, with a dipole correction, a 2×2 k-mesh and 0.03 eV of Gaussian smearing, from which the energies are extrapolated to none. r²SCAN+rVV10 (cutoff 450 eV) chose the structures. PBEsol (420 eV) and rev-vdW-DF2 (420 eV) relaxed those again wherever they give a value, with no wider search. Each of these has its own lattice constant. HSE06+D3(BJ) (420 eV) gives single points on r²SCAN+rVV10's structures. In the DFT code each final energy had a search for lower electronic states with collinear spins, which doesn't try every magnetic order. There is no spin–orbit, zero-point or thermal term, and no vibrations were calculated. The free atom is in each method's lowest state, which needn't be the real atom's.", "search": "The learned potentials PET-MAD-S v1.6.0 and PET-OMat-S v1.0.0 (with D3) and a third one relaxed 522 random, grown and altered starts, some of them as deep as the lone adatom, and any that split or came within 4.3 Å of its periodic image was dropped. r²SCAN+rVV10 at 450 eV on a 1×1 k-mesh shifted off Γ began to relax 18 of their low structures, and went on with 7, of which 4 had the full settings. A potential also chose some of the relaxations' steps, but every structure here ends on DFT's own forces (at most 0.06 eV/Å, or 0.08 in the other relaxed methods).", "definitions": "A cluster is heaped if an atom sits on top of others, or stands over 1.2 Å above one and clearly further from the slab, so an upright one counts. Any other is called flat, and can be tilted, puckered or even three-dimensional. Either may be a saddle. One under which a bond of the slab has parted counts apart, as reacted. Reactions, alloying and defects weren't searched for. But for their difference, the energies are of the lower of flat and heaped, and a positive binding is a gain.", "known_errors": "This method missed our own marks against measurements. In r²SCAN+rVV10, dimers' binding on metals had a median error of 47% (0.09 eV; always guessing the measured median gives 34%), too strong in 6 of 14, with the right sign in 10 of 11 changes over 0.1 eV. Lone atoms' binding, nearly all on metals, had a median error of 26% (0.53 eV; always guessing the measured median gives 15%), too strong in 21 of 26, with the right sign in 48 of 62 changes over 0.1 eV. Whether the flat cluster of six is the lower gave the observed wetting in 50 of 59 pairs, and wrongly said 'wets' in 9 and 'does not wet' in 0, while guessing that metals alone are wetted gets 50. No nitride, silica or passivated face was among these. A search of twice the effort from another seed, on 25 random pairs of this sort, ended over 0.1 eV lower for 8 of 129 structures and as much higher for 1 (by at most 1.2 eV, or 11% of that one's binding against free atoms). It found 6 forms that the first hadn't, and missed 3. With a denser mesh (and a metal one layer thicker) or a wider sheet, the binding per atom of 12 clusters of four against free atoms moved by at most 0.09 eV (2%). Heaped less flat moved by at most 0.11 eV (10% of its mean size), but for one case whose new search missed the lowest heap, by 2.0 eV.", "doubts": ["Some of these results are doubtful; see the notes after them."], "note": "Its flat form's atoms differ in height by 0.8 Å, so that form isn't a level layer.", "energies_eV": {"heaped less flat, for the whole cluster (positive if flat is lower)": {"r²SCAN+rVV10": -0.89, "PBEsol": -0.93, "rev-vdW-DF2": -0.72, "HSE06+D3(BJ)": -0.09}, "binding per atom, against lone adatoms": {"r²SCAN+rVV10": -0.73, "PBEsol": -0.26, "rev-vdW-DF2": -0.39, "HSE06+D3(BJ)": -1.25}, "binding of the last atom, against a lone adatom": {"r²SCAN+rVV10": 0.88, "PBEsol": 1.43, "rev-vdW-DF2": 1.1}, "energy per atom over the bulk metal": {"r²SCAN+rVV10": 3.9, "PBEsol": 3.77, "rev-vdW-DF2": 3.71}, "binding per atom, against free atoms": {"r²SCAN+rVV10": 4.06, "PBEsol": 5.02, "rev-vdW-DF2": 4.37, "HSE06+D3(BJ)": 3.73}, "binding against two clusters, of 2 and 2 atoms": {"r²SCAN+rVV10": 4.85, "PBEsol": 5.55, "rev-vdW-DF2": 4.79, "HSE06+D3(BJ)": 4.21}}, "agreement_on_the_sign": {"heaped less flat, for the whole cluster (positive if flat is lower)": "all 4 methods agree", "binding per atom, against lone adatoms": "all 4 methods agree"}, "reacted_over_the_lowest_intact_in_r²SCAN+rVV10_eV": -9.03, "structures_in_r²SCAN+rVV10": {"surface_cell_ang": [[14.16, 0.0], [7.08, 12.26]], "flat": {"shape": "planar", "raised_atoms": 0, "distances_between_neighbours_ang": [2.25, 2.31, 2.31, 2.47, 3.3, 3.3], "each_atom's_nearest_in_the_slab_ang": ["Te 2.54, Te 2.81, Te 2.87", "Te 2.54, Te 2.80, Te 2.88", "Te 2.79", "Te 2.78"], "heights_over_the_clean_slab's_highest_atom_but_H_ang": [1.46, 1.46, 2.3, 2.29], "largest_move_of_a_slab_atom_but_H_ang": 0.64, "bader_charge_e": 0.35, "atoms'_Hirshfeld_moments_muB": [-0.1, 0.0, 0.8, -0.7], "moment_of_the_cell_muB": 2.0, "highest_filled_and_lowest_empty_level_on_the_mesh_from_the_vacuum_eV": [-4.39, -4.04], "binding_within_the_cluster_lifted_off_and_frozen_eV": 11.43, "binding_of_that_frozen_cluster_to_the_slab_eV": 3.93, "distance_to_its_periodic_image_ang": 11.2, "atoms_from_its_middle_ang": ["Re -0.32 1.60 -0.42", "Re -1.55 -0.54 -0.41", "Re 0.37 -1.51 0.42", "Re 1.50 0.44 0.41"], "nearest_slab_atoms_ang": ["Te -0.27 0.15 -2.50", "Te 3.15 0.25 -1.82", "Te 1.37 -2.86 -1.80", "Te -2.17 -2.85 -1.85", "Te 1.39 3.32 -1.84", "Te -2.19 3.28 -1.79", "Te -3.95 0.26 -1.78"]}, "heaped": {"shape": "three-dimensional", "raised_atoms": 1, "distances_between_neighbours_ang": [2.33, 2.33, 2.33, 2.84, 2.84, 2.84], "each_atom's_nearest_in_the_slab_ang": ["Te 3.61", "Te 2.55, Te 2.64, Te 2.65", "Te 2.55, Te 2.65, Te 2.65", "Te 2.55, Te 2.64, Te 2.65"], "heights_over_the_clean_slab's_highest_atom_but_H_ang": [3.04, 1.38, 1.38, 1.38], "largest_move_of_a_slab_atom_but_H_ang": 0.57, "bader_charge_e": 0.19, "atoms'_Hirshfeld_moments_muB": [0.0, 0.0, 0.0, 0.0], "moment_of_the_cell_muB": 0.0, "highest_filled_and_lowest_empty_level_on_the_mesh_from_the_vacuum_eV": [-4.15, -3.87], "binding_within_the_cluster_lifted_off_and_frozen_eV": 9.89, "binding_of_that_frozen_cluster_to_the_slab_eV": 6.35, "distance_to_its_periodic_image_ang": 11.3, "atoms_from_its_middle_ang": ["Re 0.00 0.00 1.25", "Re 0.00 1.64 -0.42", "Re -1.42 -0.82 -0.41", "Re 1.42 -0.82 -0.42"], "nearest_slab_atoms_ang": ["Te 0.00 0.00 -2.36", "Te -1.79 3.08 -1.72", "Te 1.77 -3.09 -1.72", "Te 1.79 3.08 -1.72", "Te 3.57 0.01 -1.72", "Te -3.57 0.01 -1.72", "Te -1.78 -3.09 -1.72", "Mo 0.00 2.25 -3.70", "Mo 1.95 -1.13 -3.70", "Mo -1.95 -1.13 -3.70"]}, "reacted": {"shape": "planar", "distances_between_neighbours_ang": [2.6, 2.69, 2.86, 2.86], "each_atom's_nearest_in_the_slab_ang": ["Mo 2.55, Te 2.66, Te 2.67, Te 2.85, Mo 2.88, Mo 2.88", "Te 2.72, Te 2.73, Mo 2.76, Te 2.76, Te 2.77, Te 2.83", "Mo 2.51, Mo 2.56, Te 2.58, Te 2.63, Te 2.70, Te 2.76", "Mo 2.50, Mo 2.57, Te 2.59, Te 2.64, Mo 2.69, Te 2.72"], "heights_over_the_clean_slab's_highest_atom_but_H_ang": [-3.17, -2.58, -2.84, -2.84], "slab_bonds_parted": {"Mo–Te": 6}, "largest_move_of_a_slab_atom_but_H_ang": 1.63, "bader_charge_e": 0.12, "atoms'_Hirshfeld_moments_muB": [0.2, 0.0, 0.4, 0.4], "moment_of_the_cell_muB": 4.0, "highest_filled_and_lowest_empty_level_on_the_mesh_from_the_vacuum_eV": [-4.47, -4.32], "distance_to_its_periodic_image_ang": 8.5, "atoms_from_its_middle_ang": ["Re -0.57 0.08 -0.31", "Re 1.96 -0.08 0.28", "Re 0.72 -2.45 0.01", "Re -2.11 2.46 0.02"], "nearest_slab_atoms_ang": ["Mo -1.18 4.37 1.34", "Mo 2.85 -2.61 1.34", "Mo 0.56 2.29 0.27", "Mo -1.55 -2.19 1.17", "Mo -3.02 0.35 1.17", "Te 1.03 -1.05 -2.13", "Te -0.82 1.97 -2.17", "Te -1.02 -4.30 -0.71", "Te -4.58 1.86 -0.70", "Te 0.76 -1.24 2.43", "Te -1.06 1.88 2.46", "Te 2.96 2.08 -1.04", "Te -2.76 5.01 -0.79", "Te 2.62 -4.28 -0.80", "Te 4.33 -1.21 -0.60", "Te 2.34 1.73 2.42", "Te -2.96 -1.31 -0.97", "Mo 4.54 0.99 1.05", "Mo 0.96 -5.28 1.13", "Mo -4.46 4.06 1.13"]}}, "states_in_HSE06+D3(BJ)": {"flat": {"moment_of_the_cell_muB": 2.0, "highest_filled_and_lowest_empty_level_on_the_mesh_from_the_vacuum_eV": [-4.56, -3.85]}, "heaped": {"moment_of_the_cell_muB": 0.0, "highest_filled_and_lowest_empty_level_on_the_mesh_from_the_vacuum_eV": [-4.27, -3.78]}, "clean slab": {"band_edges_from_the_vacuum_on_a_3x3_mesh_through_Gamma_eV": [-5.21, -3.7]}, "D3's_part_of_heaped_less_flat_which_can_jump_with_coordination_eV": 0.61}, "lone_adatom": {"binding_against_the_free_atom_eV": {"r²SCAN+rVV10": 4.79, "PBEsol": 5.28, "rev-vdW-DF2": 4.76, "HSE06+D3(BJ)": 4.98}, "in_r²SCAN+rVV10": {"each_atom's_nearest_in_the_slab_ang": ["Mo 2.53, Mo 2.53, Mo 2.53, Te 2.70, Te 2.70, Te 2.70"], "heights_over_the_clean_slab's_highest_atom_but_H_ang": [-1.79], "largest_move_of_a_slab_atom_but_H_ang": 0.49, "bader_charge_e": -0.01, "atoms'_Hirshfeld_moments_muB": [0.5], "moment_of_the_cell_muB": 3.0, "highest_filled_and_lowest_empty_level_on_the_mesh_from_the_vacuum_eV": [-4.28, -4.06]}}, "free_atom's_unpaired_electrons": {"r²SCAN+rVV10": 5.0, "PBEsol": 5.0, "rev-vdW-DF2": 5.0, "HSE06+D3(BJ)": 5.0}, "bulk_metal_cohesive_energy_eV": {"r²SCAN+rVV10": 7.96, "PBEsol": 8.79, "rev-vdW-DF2": 8.08}, "clean_slab_in_r²SCAN+rVV10": {"band_edges_from_the_vacuum_on_a_3x3_mesh_through_Gamma_eV": [-5.07, -3.9]}, "other_runs": "Those of the lone adatom, the clean slab and the other references are in this pair's record of two atoms, and each smaller cluster's in its own.", "notes_on_the_results": {"doubts": ["The lone adatom lies 1.8 Å below the slab's highest atom but H, and so in the surface or a hollow of it.", "In r²SCAN+rVV10 the lone adatom has sunk into the surface, while 4 of the 4 atoms of the cluster that the energies use lie over 1.5 Å higher. So its bindings against lone adatoms include the cost of bringing those up, and don't say how atoms bind when they meet on top of the surface.", "With 2, 3 and 4 Re a reacted structure lies lower in r²SCAN+rVV10, so the intact ones that the energies use are only metastable.", "The program questioned the state or energy of the flat cluster in HSE06+D3(BJ) (unconfirmed_state)."]}, "run_times": ["relaxations with a learned potential, and not DFT, 5 runs (52 atoms): 1 to 11 s each on one shared H100.", "search for a cluster's structures on the learned potential PET-MAD-S v1.6.0 (52 atoms): 282 s on 8 vCPUs (AMD EPYC).", "search for a cluster's structures on the learned potential PET-OMat-S v1.0.0 (52 atoms): 234 s on 8 vCPUs (AMD EPYC).", "r²SCAN+rVV10 points of a first look at a cluster, in the DFT code, 11 runs (52 atoms): 17 to 29 s each on one H100.", "r²SCAN+rVV10 points of a first look at a cluster (first steps chosen on PET-MAD-S v1.6.0, corrected to them), in the DFT code, 4 runs (52 atoms): 24 to 34 s each on one H100.", "r²SCAN+rVV10 points of a first look at a cluster (first steps chosen on PET-OMat-S v1.0.0, corrected to them), in the DFT code, 3 runs (52 atoms): 25 to 28 s each on one H100.", "r²SCAN+rVV10 points that relax a cluster (first steps chosen on PET-MAD-S v1.6.0, corrected to them), in the DFT code, 4 runs (52 atoms): 20 to 40 s each on one H100.", "r²SCAN+rVV10 points that relax a cluster (first steps chosen on PET-OMat-S v1.0.0, corrected to them), in the DFT code, 2 runs (52 atoms): 15 s each on one H100.", "r²SCAN+rVV10 points that relax a cluster, in the DFT code (52 atoms): 12 s on one H100.", "r²SCAN+rVV10 points that relax a cluster, with the search for lower states (first steps chosen on PET-MAD-S v1.6.0, corrected to them), in the DFT code, 2 runs (52 atoms): 75 to 77 s each on one H100.", "r²SCAN+rVV10 points that relax a cluster, with the search for lower states (first steps chosen on PET-OMat-S v1.0.0, corrected to them), in the DFT code, 2 runs (52 atoms): 31 to 55 s each on one H100.", "search for a cluster's structures at the lone adatom's depth, on the learned potential PET-MAD-S v1.6.0, 2 runs (52 atoms): 112 to 134 s each on 16 vCPUs (AMD EPYC).", "search for a cluster's structures at the lone adatom's depth, on the learned potential PET-OMat-S v1.0.0, 2 runs (52 atoms): 67 to 72 s each on 16 vCPUs (AMD EPYC, Intel Xeon).", "PBEsol points that relax a cluster, with the search for lower states (first steps chosen on PET-MAD-S v1.6.0, corrected to them), in the DFT code (52 atoms): 52 s on one H100.", "rev-vdW-DF2 points that relax a cluster, with the search for lower states (first steps chosen on PET-MAD-S v1.6.0, corrected to them), in the DFT code (52 atoms): 56 s on one H100.", "HSE06+D3(BJ) single point of a cluster on its slab, with the search for lower states, in the DFT code, 2 runs (52 atoms): 199 to 279 s each on one H100.", "r²SCAN+rVV10 single points of a cluster lifted off its slab, with the search for lower states, in the DFT code, 2 runs (4 atoms): 17 to 21 s each on one H100.", "PBEsol points that relax a cluster, with the search for lower states (first steps chosen on PET-OMat-S v1.0.0, corrected to them), in the DFT code (52 atoms): 23 s on one H100.", "rev-vdW-DF2 points that relax a cluster, with the search for lower states (first steps chosen on PET-OMat-S v1.0.0, corrected to them), in the DFT code (52 atoms): 27 s on one H100."]}